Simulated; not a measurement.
{"material": "I-42d CuAlTe₂(110) on Pna2₁ BiInO₃(010)", "family": "junctions of semiconductors and insulators", "design": {"substrate": "BiInO3", "film": "CuAlTe2", "fit": 1}, "method": "One abrupt interface between two stoichiometric slabs in vacuum, at 0 K, with the film strained to the substrate. Indices are on the axes of each space group's standard setting. Each crystal was relaxed beforehand in r²SCAN+rVV10 in VASP. The learned potential PET-MAD ranked its faces and endings, and with D3 chose the arrangement, and but for magnetic metals and some other magnets set the film's thinning and inner displacements and each slab's far face, which DFT holds as they are. r²SCAN+rVV10 in our DFT code (PAW, 480 eV, dipole correction) relaxed up to 6 Å on each side of the interface, and the same atoms of each slab alone, for up to three pairs of endings. The values are those of the pair with the highest work of separation less the cost of its two cuts, which is the potential's less what the bare slabs gain in DFT. Band edges are those of the unstrained bulk crystals in HSE06, plus any spin–orbit shift, lined up by the atoms' potentials in each slab's middle, and followed to the interface along any field there. The spin–orbit shifts of BiInO₃ are HSE06's own, on that build. They're how far the whole zone's edges move, against the mean potential, when the coupling is turned on. The spin–orbit shifts of CuAlTe₂ are from r²SCAN in VASP.", "check_against_measurements": {"summary": "The valence offsets were compared with published measurements on 103 pairs, whatever face was measured, and the conduction offsets on 40, many of them derived from measured gaps. They were 0.91 and 0.93 eV off (root mean square). Half of the valence offsets were within 0.38 eV, but 19 missed by over 1 eV, and the worst by 3.9 eV. Sorted afterwards, those with a face that is said to be made neutral by a partly filled plane, or with a warning of a field, did no better than predicting no change, and those with a gap of over 6 eV were about 1.2 eV off. The work and the dipole are unchecked. About a fifth of the library was added after this comparison: most of its magnets, ordered alloys and semimetals, every crystal of over 24 atoms, and those with Pr, Nd or a noble gas.", "properties": {"valence offset": {"bar": "missed, with a mean error in a change of 0.92 eV, against a bar of 0.35 and 1.76 for predicting no change", "least_change_taken_as_resolved": "0.95 eV"}, "conduction offset": {"bar": "missed, with a mean error in a change of 0.70 eV, against a bar of 0.35 and 1.42 for predicting no change", "least_change_taken_as_resolved": "0.95 eV"}}}, "known_limit": "Our DFT code often warns that a k-mesh, which is shifted off Γ, lacks the crystal's symmetry. For 107 bulk crystals with that warning, the HSE06 gaps were within 0.1 eV of VASP's. Its effect on the slabs is untested.", "warnings": ["Nothing tests how far the two crystals would react in time, or whether this interface could be grown. Other faces, endings or oxygen contents can give very different values."], "caution": "Some of these results are doubtful; see the notes after them.", "substrate": {"formula": "BiInO3", "space_group": "Pna2_1", "lattice_lengths_A": [5.972, 5.618, 8.322], "face": "(010)", "cells_in_the_ending": 1, "outer_planes_before_relaxing": "O₂, O at 0.5 Å, Bi₂In₂ at 1.1 Å, O₂ at 1.9 Å", "on_the_relaxed_bare_face": "each element's outermost atom lies at a depth of 0.0 Å for O, 0.4 Å for Bi and 1.1 Å for In", "hse06_gap_eV": 3.68, "r2scan_rvv10_gap_without_spin_orbit_coupling_eV": 3.42, "spin_orbit_coupling_included": true, "bare_ionisation_energy_eV": 6.35, "bare_electron_affinity_eV": 2.67}, "film": {"formula": "CuAlTe2", "space_group": "I-42d", "lattice_lengths_A": [6.017, 6.017, 11.96], "face": "(110)", "cells_in_the_ending": 1, "outer_planes_before_relaxing": "CuAlTe₂, CuAlTe₂ at 2.2 Å", "on_the_relaxed_bare_face": "each element's outermost atom lies at a depth of 0.0 Å for Te, 1.1 Å for Cu and 1.2 Å for Al", "note": "The lattice lengths are the unstrained crystal's, and the bare levels the strained film's.", "hse06_gap_eV": 2.11, "r2scan_rvv10_gap_without_spin_orbit_coupling_eV": 1.69, "spin_orbit_coupling_included": true, "bare_ionisation_energy_eV": 5.29, "bare_electron_affinity_eV": 3.18}, "fit": "2 cells of CuAlTe₂(110) on 2 of BiInO₃(010), with [1-10] along [001], in 99.4 Å² and 212 atoms; the film is strained by −0.1% and −2.2% in the plane and +0.8% along its normal", "values": {"valence_offset_eV": 2.0, "conduction_offset_eV": 0.43, "work_of_separation_J_per_m2": 1.28, "shortest_distance_across_A": 1.77, "interface_dipole_eV": 0.94, "alignment": "staggered (type II), with the lower conduction edge in BiInO₃ and the higher valence edge in CuAlTe₂"}, "standard_errors": {}, "definitions": {"valence_offset_eV": "The film's valence edge less the substrate's.", "conduction_offset_eV": "The film's conduction edge less the substrate's.", "work_of_separation_J_per_m2": "The energy to part the interface into two relaxed slabs, with the film still strained.", "shortest_distance_across_A": "The shortest distance between an atom of the substrate and one of the film.", "interface_dipole_eV": "How far joining raises the film's levels against the substrate's, from where a common vacuum level puts them."}, "search": ["the learned potential PET-MAD, with D3's dispersion, relaxed 32 placings, and has a work of separation of 1.29 J/m² for this one", "BiInO₃ ends, before relaxing and in one cell of its face, in O₂, O at 0.5 Å, Bi₂In₂ at 1.1 Å, O₂ at 1.9 Å", "CuAlTe₂ ends, before relaxing and in one cell of its face, in CuAlTe₂, CuAlTe₂ at 2.2 Å"], "other_endings": [], "bonding": "shortest distance across 1.77 Å (Al–O, the film's atom first); contacts within 1.17 times their covalent radii and 0.7 Å of both atoms' shortest: Al–O 3.0 per nm² at 1.77–1.81 Å, Cu–O 2.0 per nm² at 2.03–2.11 Å, Te–In 4.0 per nm² at 2.96–3.18 Å, Te–Bi 2.0 per nm² at 3.08–3.24 Å", "structure": {"cell_A": [[0.0, 8.322, 0.0], [-11.943, 0.0, 0.0], [0.0, 0.0, 51.2]], "symbols": "O O O Bi In In Bi O O O O O O Bi In In Bi O O O O O O Bi In In Bi O O O O O O Bi In In Bi O O O O O O Bi In In Bi O O O O O O Bi In In Bi O O O O O O Bi In In Bi O O O O O O Bi In In Bi O O O O O O Bi In In Bi O O O O O O Bi In In Bi O O O O O O Bi In In Bi O O O O O O Bi In In Bi O O O O O O Bi In In Bi O O O O O O Bi In In Bi O O O Te Cu Al Te Te Cu Al Te Te Cu Al Te Te Cu Al Te Te Cu Al Te Te Cu Al Te Te Cu Al Te Te Cu Al Te Te Cu Al Te Te Cu Al Te Te Cu Al Te Te Cu Al Te Te Cu Al Te Te Cu Al Te Te Cu Al Te Te Cu Al Te Te Cu Al Te Te Cu Al Te", "substrate_atoms": 140, "positions_from_the_learned_potential_A": [[-1.45, 7.03, 6.75], [-1.73, 1.94, 6.89], [-0.2, 4.33, 7.27], [-2.39, 3.95, 7.45], [-5.82, 6.37, 7.81], [-11.84, 2.24, 7.86], [-2.91, 8.3, 7.42], [-5.51, 0.25, 8.45], [-3.81, 6.23, 8.41], [-4.05, 2.89, 8.67], [-1.35, 3.12, 9.34], [-0.85, 6.32, 9.72], [-2.57, 0.26, 9.6], [-0.3, 0.03, 10.49], [-2.99, 2.26, 10.41], [-2.94, 6.46, 10.35], [-5.57, 4.25, 10.47], [-3.3, 4.47, 11.11], [-4.98, 2.2, 11.31], [-4.67, 7.11, 11.51], [-1.76, 7.12, 12.13], [-2.01, 2.22, 12.33], [-0.28, 4.45, 12.58], [-2.64, 4.17, 13.22], [-5.97, 6.47, 13.22], [-0.0, 2.31, 13.23], [-3.34, 0.01, 13.23], [-5.69, 0.29, 13.87], [-3.97, 6.38, 14.12], [-4.21, 2.96, 14.32], [-1.23, 2.96, 14.94], [-0.98, 6.38, 15.14], [-2.71, 0.29, 15.39], [-0.35, 0.01, 16.03], [-2.99, 2.31, 16.03], [-2.98, 6.47, 16.03], [-5.62, 4.17, 16.04], [-3.26, 4.45, 16.68], [-4.99, 2.22, 16.93], [-4.74, 7.12, 17.13], [-1.76, 7.12, 17.75], [-2.01, 2.22, 17.94], [-0.28, 4.45, 18.2], [-2.64, 4.17, 18.83], [-5.97, 6.47, 18.84], [-0.0, 2.31, 18.84], [-3.34, 0.01, 18.85], [-5.69, 0.29, 19.48], [-3.97, 6.38, 19.74], [-4.21, 2.96, 19.94], [-1.25, 2.92, 20.57], [-1.01, 6.4, 20.74], [-2.78, 0.28, 21.0], [-0.37, 0.08, 21.59], [-3.02, 2.27, 21.67], [-2.97, 6.48, 21.66], [-5.64, 4.18, 21.6], [-3.26, 4.44, 22.32], [-5.03, 2.25, 22.49], [-4.49, 7.15, 23.01], [-1.79, 7.08, 23.45], [-2.06, 2.13, 23.65], [-0.4, 4.44, 23.6], [-2.66, 4.13, 24.39], [-6.08, 6.46, 24.26], [-11.9, 2.3, 24.27], [-3.39, 7.91, 24.84], [-5.59, 0.25, 24.98], [-4.48, 5.93, 25.59], [-4.44, 3.21, 25.43], [-7.42, 7.03, 6.75], [-7.71, 1.94, 6.89], [-6.17, 4.33, 7.27], [-8.36, 3.95, 7.45], [-11.79, 6.37, 7.81], [-5.86, 2.24, 7.86], [-8.88, 8.3, 7.42], [-11.48, 0.25, 8.45], [-9.78, 6.23, 8.41], [-10.03, 2.89, 8.67], [-7.32, 3.12, 9.34], [-6.82, 6.32, 9.72], [-8.54, 0.26, 9.6], [-6.27, 0.03, 10.49], [-8.96, 2.26, 10.41], [-8.91, 6.46, 10.35], [-11.54, 4.25, 10.47], [-9.27, 4.47, 11.11], [-10.95, 2.2, 11.31], [-10.65, 7.11, 11.51], [-7.73, 7.12, 12.13], [-7.98, 2.22, 12.33], [-6.25, 4.45, 12.58], [-8.61, 4.17, 13.22], [-11.94, 6.47, 13.22], [-5.97, 2.31, 13.23], [-9.31, 0.01, 13.23], [-11.67, 0.29, 13.87], [-9.94, 6.38, 14.12], [-10.19, 2.96, 14.32], [-7.2, 2.96, 14.94], [-6.95, 6.38, 15.14], [-8.68, 0.29, 15.39], [-6.32, 0.01, 16.03], [-8.96, 2.31, 16.03], [-8.96, 6.47, 16.03], [-11.59, 4.17, 16.04], [-9.24, 4.45, 16.68], [-10.96, 2.22, 16.93], [-10.71, 7.12, 17.13], [-7.73, 7.12, 17.75], [-7.98, 2.22, 17.94], [-6.25, 4.45, 18.2], [-8.61, 4.17, 18.83], [-11.94, 6.47, 18.84], [-5.97, 2.31, 18.84], [-9.31, 0.01, 18.85], [-11.67, 0.29, 19.48], [-9.94, 6.38, 19.74], [-10.19, 2.96, 19.94], [-7.19, 2.91, 20.61], [-6.96, 6.41, 20.81], [-8.57, 0.33, 21.0], [-6.39, 0.11, 21.56], [-8.97, 2.34, 21.74], [-9.0, 6.49, 21.69], [-11.61, 4.22, 21.52], [-9.33, 4.48, 22.39], [-11.02, 2.19, 22.39], [-10.78, 7.21, 22.58], [-7.85, 7.21, 23.41], [-8.11, 2.04, 23.67], [-6.41, 4.45, 23.65], [-8.87, 4.23, 24.66], [-11.87, 6.45, 24.27], [-6.06, 2.27, 24.36], [-8.98, 8.16, 25.02], [-11.44, 0.37, 25.16], [-10.0, 6.25, 25.14], [-10.57, 3.27, 25.52], [-7.45, 2.52, 44.08], [-0.32, 4.53, 43.36], [-6.4, 4.75, 43.28], [-7.39, 6.73, 44.45], [-10.24, 4.61, 41.87], [-8.41, 6.48, 42.13], [-8.83, 2.4, 41.89], [-4.26, 4.37, 41.86], [-7.27, 6.59, 39.79], [-5.76, 4.52, 39.78], [-11.74, 4.58, 39.74], [-7.33, 2.5, 39.72], [-4.31, 4.58, 37.65], [-8.76, 2.47, 37.61], [-8.77, 6.62, 37.61], [-10.3, 4.5, 37.57], [-7.31, 2.42, 35.5], [-11.75, 4.55, 35.46], [-5.78, 4.54, 35.47], [-7.3, 6.67, 35.43], [-10.29, 4.58, 33.36], [-8.76, 6.63, 33.32], [-8.77, 2.46, 33.32], [-4.33, 4.5, 33.28], [-7.33, 6.56, 31.22], [-5.77, 4.54, 31.14], [-11.77, 4.55, 31.2], [-7.27, 2.48, 31.17], [-4.27, 4.64, 29.06], [-8.71, 2.5, 29.07], [-8.88, 6.62, 29.1], [-10.31, 4.48, 29.05], [-7.17, 2.84, 27.06], [-6.06, 0.56, 27.02], [-5.05, 4.48, 26.51], [-7.24, 6.63, 27.11], [-1.48, 6.68, 44.08], [-6.29, 0.36, 43.36], [-0.43, 0.59, 43.28], [-1.42, 2.57, 44.45], [-4.27, 0.44, 41.87], [-2.44, 2.32, 42.13], [-2.86, 6.56, 41.89], [-10.23, 0.21, 41.86], [-1.3, 2.43, 39.79], [-11.73, 0.36, 39.78], [-5.77, 0.41, 39.74], [-1.36, 6.66, 39.72], [-10.29, 0.42, 37.65], [-2.79, 6.63, 37.61], [-2.8, 2.46, 37.61], [-4.33, 0.34, 37.57], [-1.34, 6.58, 35.5], [-5.78, 0.39, 35.46], [-11.75, 0.38, 35.47], [-1.33, 2.5, 35.43], [-4.31, 0.42, 33.36], [-2.79, 2.47, 33.32], [-2.8, 6.62, 33.32], [-10.3, 0.34, 33.28], [-1.3, 2.4, 31.28], [-11.66, 0.41, 31.09], [-5.78, 0.33, 31.17], [-1.28, 6.71, 31.19], [-10.27, 0.48, 28.93], [-2.74, 6.65, 29.11], [-2.89, 2.47, 29.22], [-4.34, 0.33, 28.98], [-1.27, 6.34, 26.99], [-11.65, 4.26, 26.86], [-11.93, 0.25, 26.86], [-1.5, 2.33, 27.06]], "relaxed_positions_A": [[-1.45, 7.03, 6.75], [-1.73, 1.94, 6.89], [-0.2, 4.33, 7.27], [-2.39, 3.95, 7.45], [-5.82, 6.37, 7.81], [-11.84, 2.24, 7.86], [-2.91, 8.3, 7.42], [-5.51, 0.25, 8.45], [-3.81, 6.23, 8.41], [-4.05, 2.89, 8.67], [-1.35, 3.12, 9.34], [-0.85, 6.32, 9.72], [-2.57, 0.26, 9.6], [-0.3, 0.03, 10.49], [-2.99, 2.26, 10.41], [-2.94, 6.46, 10.35], [-5.57, 4.25, 10.47], [-3.3, 4.47, 11.11], [-4.98, 2.2, 11.31], [-4.67, 7.11, 11.51], [-1.76, 7.12, 12.13], [-2.01, 2.22, 12.33], [-0.28, 4.45, 12.58], [-2.64, 4.17, 13.22], [-5.97, 6.47, 13.22], [-0.0, 2.31, 13.23], [-3.34, 0.01, 13.23], [-5.69, 0.29, 13.87], [-3.97, 6.38, 14.12], [-4.21, 2.96, 14.32], [-1.23, 2.96, 14.94], [-0.98, 6.38, 15.14], [-2.71, 0.29, 15.39], [-0.35, 0.01, 16.03], [-2.99, 2.31, 16.03], [-2.98, 6.47, 16.03], [-5.62, 4.17, 16.04], [-3.26, 4.45, 16.68], [-4.99, 2.22, 16.93], [-4.74, 7.12, 17.13], [-1.76, 7.12, 17.75], [-2.01, 2.22, 17.94], [-0.28, 4.45, 18.2], [-2.64, 4.17, 18.83], [-5.97, 6.47, 18.84], [-0.0, 2.31, 18.84], [-3.34, 0.01, 18.85], [-5.69, 0.29, 19.48], [-3.97, 6.38, 19.74], [-4.21, 2.96, 19.94], [-1.27, 2.94, 20.54], [-1.03, 6.4, 20.72], [-2.79, 0.28, 20.98], [-0.37, 0.06, 21.59], [-3.03, 2.27, 21.67], [-2.98, 6.48, 21.67], [-5.66, 4.19, 21.62], [-3.27, 4.43, 22.31], [-5.05, 2.25, 22.48], [-4.54, 7.14, 22.96], [-1.81, 7.08, 23.43], [-2.07, 2.14, 23.63], [-0.39, 4.44, 23.6], [-2.67, 4.15, 24.38], [-6.07, 6.44, 24.28], [-11.92, 2.3, 24.27], [-3.38, 7.95, 24.82], [-5.59, 0.25, 24.98], [-4.46, 5.92, 25.57], [-4.42, 3.22, 25.41], [-7.42, 7.03, 6.75], [-7.71, 1.94, 6.89], [-6.17, 4.33, 7.27], [-8.36, 3.95, 7.45], [-11.79, 6.37, 7.81], [-5.86, 2.24, 7.86], [-8.88, 8.3, 7.42], [-11.48, 0.25, 8.45], [-9.78, 6.23, 8.41], [-10.03, 2.89, 8.67], [-7.32, 3.12, 9.34], [-6.82, 6.32, 9.72], [-8.54, 0.26, 9.6], [-6.27, 0.03, 10.49], [-8.96, 2.26, 10.41], [-8.91, 6.46, 10.35], [-11.54, 4.25, 10.47], [-9.27, 4.47, 11.11], [-10.95, 2.2, 11.31], [-10.65, 7.11, 11.51], [-7.73, 7.12, 12.13], [-7.98, 2.22, 12.33], [-6.25, 4.45, 12.58], [-8.61, 4.17, 13.22], [-11.94, 6.47, 13.22], [-5.97, 2.31, 13.23], [-9.31, 0.01, 13.23], [-11.67, 0.29, 13.87], [-9.94, 6.38, 14.12], [-10.19, 2.96, 14.32], [-7.2, 2.96, 14.94], [-6.95, 6.38, 15.14], [-8.68, 0.29, 15.39], [-6.32, 0.01, 16.03], [-8.96, 2.31, 16.03], [-8.96, 6.47, 16.03], [-11.59, 4.17, 16.04], [-9.24, 4.45, 16.68], [-10.96, 2.22, 16.93], [-10.71, 7.12, 17.13], [-7.73, 7.12, 17.75], [-7.98, 2.22, 17.94], [-6.25, 4.45, 18.2], [-8.61, 4.17, 18.83], [-11.94, 6.47, 18.84], [-5.97, 2.31, 18.84], [-9.31, 0.01, 18.85], [-11.67, 0.29, 19.48], [-9.94, 6.38, 19.74], [-10.19, 2.96, 19.94], [-7.22, 2.94, 20.58], [-6.96, 6.41, 20.79], [-8.58, 0.32, 20.98], [-6.38, 0.09, 21.58], [-8.97, 2.34, 21.74], [-9.0, 6.49, 21.7], [-11.61, 4.23, 21.54], [-9.34, 4.47, 22.36], [-11.02, 2.19, 22.39], [-10.81, 7.17, 22.58], [-7.82, 7.21, 23.38], [-8.09, 2.03, 23.63], [-6.41, 4.45, 23.65], [-8.89, 4.22, 24.67], [-11.89, 6.45, 24.3], [-6.06, 2.27, 24.37], [-8.98, 8.16, 24.99], [-11.48, 0.36, 25.15], [-9.98, 6.24, 25.11], [-10.58, 3.26, 25.5], [-7.42, 2.54, 44.1], [-0.3, 4.54, 43.38], [-6.38, 4.77, 43.3], [-7.36, 6.75, 44.47], [-10.22, 4.62, 41.89], [-8.39, 6.5, 42.14], [-8.81, 2.42, 41.91], [-4.23, 4.39, 41.88], [-7.25, 6.61, 39.81], [-5.73, 4.54, 39.8], [-11.72, 4.6, 39.76], [-7.31, 2.52, 39.74], [-4.29, 4.6, 37.67], [-8.74, 2.49, 37.63], [-8.74, 6.64, 37.63], [-10.27, 4.52, 37.59], [-7.29, 2.44, 35.52], [-11.72, 4.57, 35.48], [-5.76, 4.56, 35.49], [-7.28, 6.68, 35.45], [-10.26, 4.6, 33.38], [-8.74, 6.65, 33.34], [-8.74, 2.48, 33.34], [-4.3, 4.52, 33.3], [-7.32, 6.59, 31.24], [-5.77, 4.56, 31.18], [-11.75, 4.56, 31.22], [-7.26, 2.5, 31.17], [-4.29, 4.66, 29.07], [-8.71, 2.51, 29.08], [-8.88, 6.65, 29.12], [-10.3, 4.49, 29.05], [-7.17, 2.85, 27.04], [-5.94, 0.59, 27.04], [-5.02, 4.47, 26.51], [-7.25, 6.72, 27.1], [-1.45, 6.7, 44.1], [-6.27, 0.38, 43.38], [-0.4, 0.61, 43.3], [-1.39, 2.59, 44.47], [-4.25, 0.46, 41.89], [-2.42, 2.34, 42.14], [-2.84, 6.58, 41.91], [-10.2, 0.23, 41.88], [-1.28, 2.45, 39.81], [-11.7, 0.38, 39.8], [-5.75, 0.43, 39.76], [-1.34, 6.68, 39.74], [-10.26, 0.44, 37.67], [-2.77, 6.65, 37.63], [-2.77, 2.48, 37.63], [-4.3, 0.36, 37.59], [-1.32, 6.6, 35.52], [-5.75, 0.41, 35.48], [-11.73, 0.4, 35.49], [-1.31, 2.52, 35.45], [-4.29, 0.44, 33.38], [-2.77, 2.49, 33.34], [-2.77, 6.64, 33.34], [-10.27, 0.36, 33.3], [-1.28, 2.42, 31.3], [-11.64, 0.43, 31.12], [-5.76, 0.36, 31.18], [-1.25, 6.73, 31.19], [-10.28, 0.5, 28.93], [-2.74, 6.65, 29.16], [-2.87, 2.52, 29.25], [-4.3, 0.35, 28.98], [-1.31, 6.37, 26.99], [-11.64, 4.29, 26.89], [-11.94, 0.26, 26.86], [-1.48, 2.38, 27.06]], "largest_force_eV_per_A": 0.056}, "notes_on_the_results": {"warnings": ["The comparison with measurements had no search of the whole zone, and took every spin–orbit shift from r²SCAN, so it doesn't test how the edges of BiInO₃ are found here."]}, "run_times": ["structure search with the learned potential PET-MAD and D3 (212 atoms): 542 s on 16 vCPUs (Intel Xeon).", "r²SCAN+rVV10 potentials and edges of a bulk crystal in our DFT code, 2 runs (8 to 20 atoms): 8 to 10 s each on 16 vCPUs (AMD EPYC).", "HSE06 band edges of a bulk crystal in our DFT code (20 atoms): 13 s on 60 vCPUs (AMD EPYC).", "HSE06 band edges of a bulk crystal in our DFT code (8 atoms): 17 s on 16 vCPUs (AMD EPYC).", "r²SCAN+rVV10 relaxation of a slab in our DFT code, 3 runs (72 to 212 atoms): 100 to 1,045 s each on 16 vCPUs (Intel Xeon).", "r²SCAN+rVV10 single point of a slab in our DFT code, 3 runs (72 to 212 atoms): 93 to 598 s each on 16 vCPUs (Intel Xeon).", "HSE06 band edges of BiInO₃, at listed points and over the zone, in our DFT code (20 atoms): 39 s on 16 vCPUs (Intel Xeon).", "HSE06 band edges of BiInO₃ over the zone, without and with spin–orbit coupling, each started from r²SCAN, in our DFT code (20 atoms): 426 s on 16 vCPUs (Intel Xeon).", "HSE06 band edges of CuAlTe₂, at listed points and over the zone, in our DFT code (8 atoms): 19 s on 16 vCPUs (AMD EPYC)."]}